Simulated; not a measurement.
{"formula": "Fr2PdP", "space_group": "Amm2", "property": "orbital make-up of the electronic states", "method": {"name": "r²SCAN+rVV10, with Löwdin's projections of the states", "program": "our DFT code", "known_error": "In our tests on 61 crystals, our DFT code and VASP agreed within 0.05 eV on a centre and 1 point on a share nine times in ten, but another choice of orbitals often changes a share by 10 to 60% of itself, and typically moves a centre by 0.1 eV, or by 0.3 for an early metal's d and 0.7 for a metal's p."}, "notes": ["Our DFT code projects the states on free atoms' orbitals, made orthogonal by Löwdin's method, and our own script averages over energy, so counts and shares are approximate.", "A shell's centre is the mean energy of the middle 80% of its filled states, over all its element's atoms, and its marks are the means around their 10% and 90% points. Its count includes its share of the bonds, so a formally empty shell has one too.", "Energies are from the Fermi level, and states are counted down to −12 eV, or −17 for P 3p. A shell may have gaps between its marks, so its centre is a mean and needn't be a level. Weight in a distant band can pull a mark far out, and the centre too.", "Densities of states are of both spins, and are converged to about 5%, except beside narrow peaks and in dips. Those at the Fermi level are averaged over about 0.1 eV, so beside a steep edge they take in its tail.", "The empty d shell of Fr isn't projected on, though those of Ca, Sr and Ba are. So the other atoms' figures take in part of that weight, and can read up to about a fifth higher than they would beside one of those three.", "The rest of the states lies in shells that aren't named, such as most elements' outer s, or in no orbital, as between the atoms. Most metals' empty p shells aren't projected on, so their neighbours' counts and shares take in part of that weight.", "The values leave out spin–orbit coupling.", "The remaining notes are on the crystal's structure and ground state.", "Nearly all the compounds of Fr from which the hull is built are copies of like elements' compounds, so a missing competing phase is likelier than usual."], "caution": "The crystal's structure or ground state is in some doubt; see the notes after the results.", "structure": {"cell": {"a": 6.876, "b": 11.159, "c": 7.426}, "sites": [["Fr", "4d", 0, 0.1691, 0], ["Fr", "4e", 0.5, 0.1743, 0.3165], ["Pd", "4c", 0.2909, 0, 0.6596], ["P", "2a", 0, 0, 0.5142], ["P", "2b", 0.5, 0, 0.9019]], "relaxed_in": "r²SCAN+rVV10", "starting_structure": "a guess, made by putting other elements into another crystal's structure, with its cell estimated from like compounds, by learned potentials and a fit to DFT's volumes"}, "values": {"filled_shells": {"Pd 4d": {"electrons_per_atom": 9.4, "centre_eV": -2.8, "lower_mark_eV": -4.4, "upper_mark_eV": -1.6}, "P 3p": {"electrons_per_atom": 4.2, "centre_eV": -2.19, "lower_mark_eV": -4.5, "upper_mark_eV": -0.5}}, "states_at_the_fermi_level_per_eV_per_atom": 0.38, "mean_states_per_eV_per_atom_in_ranges_from_the_fermi_level": {"−1.5 to 0 eV": 0.53, "−0.3 to 0 eV": 0.35, "0 to 0.3 eV": 0.49, "0 to 1.5 eV": 0.23}, "shares_at_the_fermi_level_percent": {"P 3p": 52, "Pd 4d": 29, "the rest": 20}, "states_at_the_fermi_level_per_eV_per_atom_of_its_element": {"Pd 4d": 0.43, "P 3p": 0.78}}, "ground_state": {"method": "r²SCAN+rVV10", "program": "our DFT code", "energy_above_hull_meV_per_atom": 13, "magnetic_order": "antiferromagnetic"}, "notes_on_the_results": {"notes": ["Within 1.5 eV of the Fermi level the density of states, per eV and atom and averaged over about 0.1 eV, is highest (1.08) at −1.40 eV. Unaveraged, it is under 0.002, as in a gap or a very light band, from about +0.57 to +1.07 eV.", "The remaining notes are on the crystal's structure and ground state.", "DFT often gives a metal weak moments that the real one lacks, so this one's may not be real."]}, "run_times": {"this_property": ["Our DFT code, r²SCAN+rVV10 single point with density of states (16 atoms, 90 k-points, 600-point k-mesh for the density of states, spin-polarised): 7.0 min on 16 vCPUs (Intel Xeon)."]}}